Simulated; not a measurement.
{"series": "Adsorption of the fluorocarbons on AlN(0001), with NH₂ on three in four of the top Al atoms and NH₃ on the rest", "what_changes": "the carbon frame", "about": "These values are gathered from the members' own records, and the series may have further members that aren't given here. A pair of members is compared in the methods that have both. The methods disagree on it if two put it in opposite orders, each by more than any stated margin, and it's otherwise too close to tell if one is within that margin. Signs are counted likewise. A percentage is null where the mean size is within the margin. Agreement between methods doesn't show that they're right.", "quantities": [{"quantity": "adsorption energy, in eV", "methods_and_checks": ["Plane-wave PAW DFT, with one adsorbate in a periodic slab's cell. A learned potential proposed the poses, r²SCAN+rVV10 relaxed the best, and the other functionals took its lowest structure, which they relaxed again on metals and left as it was elsewhere, so another form may be lower in them. Each value is for the lowest structure found in which the adsorbate stays whole, counted from the clean slab and the free adsorbate, and is negative for binding. A member that reacted in every start, or in effect in its lowest structure, is missing. Reactions weren't searched for and no barrier was calculated, so a member with no remark on a lower product may be only metastable too. Members can also differ in their cell, as each one's coverage shows, and unlike surfaces in their slab's thickness and in how fully they're ended."], "members": [{"member": "CF4", "note": "1.0 per nm²; no bond to the surface; its class is unchecked against measurements", "r²SCAN+rVV10": -0.22, "rev-vdW-DF2": -0.15, "RPBE-D3": -0.13, "HSE06-D3": -0.14, "ωB97M-V": -0.21}, {"member": "C4F6", "note": "1.0 per nm²; no bond to the surface; the search also met a lower product of a reaction, at -2.57 eV in r²SCAN+rVV10; its class is unchecked against measurements", "r²SCAN+rVV10": -0.52, "rev-vdW-DF2": -0.37, "RPBE-D3": -0.34, "HSE06-D3": -0.37, "ωB97M-V": -0.48}, {"member": "C4F8", "note": "1.0 per nm²; no bond to the surface; its class is unchecked against measurements", "r²SCAN+rVV10": -0.4, "rev-vdW-DF2": -0.27, "RPBE-D3": -0.26, "HSE06-D3": -0.25, "ωB97M-V": -0.42}], "agreement": {"margin": 0.05, "all methods": {"on_each_member's_sign": {"agree": 3, "disagree": 0}, "on_each_pair's_order": {"agree": 3, "disagree": 0}}, "rev-vdW-DF2 against r²SCAN+rVV10": {"on_each_member's_sign": {"agree": 3, "disagree": 0}, "on_each_pair's_order": {"agree": 3, "disagree": 0}, "mean_difference": 0.117, "mean_absolute_difference_as_percent_of_the_mean_size": 30.7, "mean_absolute_difference_in_changes_between_members_as_percent_of_their_mean_size": 26.7}, "RPBE-D3 against r²SCAN+rVV10": {"on_each_member's_sign": {"agree": 3, "disagree": 0}, "on_each_pair's_order": {"agree": 3, "disagree": 0}, "mean_difference": 0.137, "mean_absolute_difference_as_percent_of_the_mean_size": 36.0, "mean_absolute_difference_in_changes_between_members_as_percent_of_their_mean_size": 30.0}, "HSE06-D3 against r²SCAN+rVV10": {"on_each_member's_sign": {"agree": 3, "disagree": 0}, "on_each_pair's_order": {"agree": 3, "disagree": 0}, "mean_difference": 0.127, "mean_absolute_difference_as_percent_of_the_mean_size": 33.3, "mean_absolute_difference_in_changes_between_members_as_percent_of_their_mean_size": 23.3}, "ωB97M-V against r²SCAN+rVV10": {"on_each_member's_sign": {"agree": 3, "disagree": 0}, "on_each_pair's_order": {"agree": 3, "disagree": 0}, "mean_difference": 0.01, "mean_absolute_difference_as_percent_of_the_mean_size": 6.1, "mean_absolute_difference_in_changes_between_members_as_percent_of_their_mean_size": 20.0}}}]}